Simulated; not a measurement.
{"property": "local vibrational modes of a defect", "host": "diamond", "formula": "C", "defect": "Si on a site of C paired with an interstitial H", "symbol": "Si_C–H_i", "charge": "+1", "space_group_of_the_host": "Fd-3m", "series": ["Local modes of an interstitial H paired with another defect, in diamond", "Local modes of Si_C–H_i in diamond, by charge", "Local modes of Si_C–H_i(+1) across hosts"], "method": "Every value is calculated by DFT, and not measured, in the plane-wave PAW program VASP 6.6.1, and is in the meta-GGA r²SCAN unless it's under another method's name. The cell has 216 sites, on the lattice of r²SCAN in our DFT code, with one mean-value k-point, a cutoff of 500 eV and the PAW files C_GW_new, H_GW and Si. Its charge has a uniform background, and its forces no correction for that. Each run began with a rough one in PBEsol, from neutral atoms, whose mismatch in charge can set off a BRMIX warning there. The form and spin that it starts from were the lowest at this charge in HSE06, in a search of many sites, shapes and spins in our DFT code, on an earlier build, in which this charge is stable for some Fermi levels. That leaves out states whose carrier spreads into the host's bands. Such a search misses a lower form in about 4% of cases. r²SCAN relaxed that start, and moved the light atom (H#1) by ±0.02 Å along three axes. The other force constants began as the perfect supercell's in r²SCAN, with guessed springs for new bonds. Those that a local mode needs were then calculated, by further moves along it, until at least 95% of it lay along calculated moves. That analysis is by our own code. To compare methods, r²SCAN, the screened hybrid HSE06 and the GGAs PBEsol and RPBE were each set to relax the defect in a cell of 96 sites with one k-point, and to move it there along the highest of those modes, up to three (only the highest of a degenerate set), allowing for a small change in their shape. All keep that one lattice. Each method's own would change its values. A stretch's anharmonic levels solve Schrödinger's equation on r²SCAN's curve along that mode alone. That leaves out its coupling to bends, rotation and the neighbours' own motion, which matters most for H between two atoms or in a strong hydrogen bond. There is no dispersion term, spin–orbit coupling, temperature or zero-point expansion of the lattice.", "lab_check": "For modes of H, r²SCAN passed a check against 43 measured lines, mostly stretches, in Si, Ge, III–V and II–VI compounds and oxides. Taking the anharmonic fundamental where one is given, it was 3.3% off on average and 12% at worst, and its changes between defects in one host were 15% off, with the right sign in all 61 that were over 3%. Ten of those stretches have only a harmonic value, which was 5% too high on average. With the same anharmonic shifts, HSE06 was about 4% off (mostly too high), PBEsol 6% (mostly too low) and RPBE 3%. Over both H and heavier atoms, 45 isotope shifts were 4.6% off. Most of the measured lines were read in abstracts, reviews and tables, and no mode in a gap of the host's bands was among them.", "known_error": "Most defects' modes in such crystals differ by under 3% between this cell and a smaller one. But among those for which the smaller was given up, as here, they differed by up to 15%, and no cell larger than this one was tried. Harder PAW files at 950 eV changed 115 defects' modes by 0.5% on average and 7% at most. Moving every atom changed three defects' by at most 0.2%. A mode near a band's edge can count as local in one cell and not in another, and one can be missed if it's weakly localised, above all in a gap, or if it lies mostly on a displaced neighbour. Under 1,000 cm⁻¹ HSE06's values, which come from its forces, are now and then rough. ", "definitions": "A local mode here lies outside the perfect crystal's phonon bands (over 1% above their top, or in a gap and 2.5% clear of them), and has at least 30% of its kinetic energy on the light atoms and their neighbours. The defect's other atoms may have modes of their own, which are given apart, and only where they were calculated and lie over 2% above the bands. The point group is that of the atoms within about 3 Å of the defect, to 0.05 Å. Modes that it makes degenerate are given as one, at their mean, since the cell's shape and its k-points can split them, and can lower the point group too. Wavenumbers are harmonic unless they're called anharmonic, and are for each element's commonest isotope. Whether a mode shows in infrared absorption or Raman scattering isn't calculated. A light atom's force constants and own wavenumbers are with every other atom held, along its three principal axes, and aren't lines of a spectrum. Its quartiles are those of the wavenumbers among which its kinetic energy along that axis is shared once all atoms move. Inside the host's bands these are rough, since they rest mostly on the perfect crystal's force constants, and are no sharp lines. A small v is a vacancy.", "notes": ["A smaller cell, of 96 sites, was tried first and given up. A light atom's bond came out 0.6% off the search's."], "structure_in_r²SCAN": {"shape": "One H lies between the sites, with 2 C at 1.12 to 1.14 Å. One Si lies on a 4-fold site of C, with 4 C at 1.72 to 1.74 Å. Those two atoms are 2.45 Å apart. Of the host's other atoms, these have drawn apart: C–C from 1.54 to 2.13 Å.", "point_group": "C1", "atoms_Å": {"H#1": "0.000 0.000 0.000", "C#2": "0.889 -0.571 0.383", "C#3": "-0.301 0.691 -0.861", "Si#4": "-1.961 -1.299 -0.668"}, "largest_force_left_eV/Å": 0.006}, "electrons_in_r²SCAN": {"net_spin_μB": 0, "least_gap_within_one_spin_at_the_k_point_eV": 1.74, "energies_of_other_net_spins_above_it_unrelaxed_with_96_sites_and_one_k_point_eV": {"2 μB": 2.33}}, "top_of_the_host's_phonon_bands_in_r²SCAN": "1349 cm⁻¹, from the force constants of a perfect cell of 216 sites.", "local_modes": [{"r²SCAN_wavenumber_cm⁻¹": 3142, "degeneracy": 1, "lies": "133% above the host's phonon bands", "motion": "H#1 moves to and fro between C#2 and C#3, lengthening one distance as it shortens the other: an asymmetric stretch.", "shares_of_its_kinetic_energy": {"H#1": 0.97}, "moves_for_a_longest_of_1": {"H#1": "-0.59 0.57 -0.56"}, "changes_of_bonds_with_those_moves": {"H#1–C#2": 0.99, "H#1–C#3": -0.95}, "direction_of_H#1's_move": "1° from a ⟨111⟩ direction", "isotopes_in_r²SCAN": [{"change": "D in place of H at H#1", "wavenumber_cm⁻¹": 2253, "shift_cm⁻¹": -889.8, "ratio_of_H's_to_D's": 1.395}], "anharmonic_in_r²SCAN": {"fundamental_cm⁻¹": "not given, as the stretch pulls on the neighbours too hard for one coordinate to describe it, which makes its harmonic value rough too", "change_in_C#2–H#1_in_Å_and_energy_in_eV": ["-0.256 1.611", "-0.128 0.342", "0.000 0.000", "0.128 0.319", "0.256 1.399"]}, "by_method_with_96_sites_and_one_k_point_cm⁻¹": {"r²SCAN": 3127, "HSE06": 2979, "PBEsol": 2838, "RPBE": 2988}, "methods'_range_as_%_of_their_mean": 9.7}, {"r²SCAN_wavenumber_cm⁻¹": 1683, "degeneracy": 1, "lies": "25% above the host's phonon bands", "shares_of_its_kinetic_energy": {"H#1": 0.61, "C#2": 0.17, "C#3": 0.17}, "moves_for_a_longest_of_1": {"H#1": "-0.75 -0.19 0.63", "C#2": "0.11 -0.09 0.06", "C#3": "-0.04 0.10 -0.11"}, "changes_of_bonds_with_those_moves": {"H#1–C#2": 0.44, "H#1–C#3": 0.54}, "direction_of_H#1's_move": "12° from a ⟨110⟩ direction", "isotopes_in_r²SCAN": [{"change": "D in place of H at H#1", "wavenumber_cm⁻¹": 1431, "shift_cm⁻¹": -251.9, "ratio_of_H's_to_D's": 1.176}], "by_method_with_96_sites_and_one_k_point_cm⁻¹": {"r²SCAN": 1742, "HSE06": 1902, "PBEsol": 1864, "RPBE": 1794}, "methods'_range_as_%_of_their_mean": 8.8}], "light_atoms_in_r²SCAN": [{"atom": "H#1", "neighbours_Å": {"C#2": 1.123, "C#3": 1.144}, "angle_between_them_°": 141, "principal_axes": [{"axis": "-0.59 0.57 -0.57", "force_constant_eV/Å²": 35.8, "own_wavenumber_cm⁻¹": 3106, "quartiles_cm⁻¹": [3140, 3140, 3140]}, {"axis": "0.77 0.19 -0.62", "force_constant_eV/Å²": 7.12, "own_wavenumber_cm⁻¹": 1386, "quartiles_cm⁻¹": [640, 1680, 1680]}, {"axis": "0.25 0.80 0.55", "force_constant_eV/Å²": 1.0, "own_wavenumber_cm⁻¹": 520, "quartiles_cm⁻¹": [320, 320, 500]}], "harmonic_zero_point_energy_saved_by_D_meV": 87}], "bonds_by_method_with_96_sites_and_one_k_point_Å": {"mean from H#1 to C#2 and C#3": {"r²SCAN": 1.135, "HSE06": 1.146, "PBEsol": 1.16, "RPBE": 1.146}}, "host_crystal": {"primitive_cell_Å": ["0.0000 1.7799 -1.7799", "-1.7799 -1.7799 0.0000", "0.0000 1.7799 1.7799"], "supercell_matrices": {"216 sites": [[-3, 0, 3], [-3, 0, -3], [-3, -6, -3]], "96 sites": [[2, 4, 4], [0, 4, 1], [-2, 0, 3]]}}, "run_times": ["r²SCAN relaxation, force constants and local modes, in VASP, in the small cell (97 atoms): 957 s on 16 vCPUs (AMD EPYC).", "r²SCAN relaxation, force constants and local modes, in VASP, in the main cell (217 atoms): 3,893 s on 16 vCPUs (Intel Xeon).", "r²SCAN relaxation and displacements, in VASP, in the small cell (97 atoms): 713 s on 16 vCPUs (AMD EPYC).", "HSE06 relaxation and displacements, in VASP, in the small cell (97 atoms): 1,638 s on 16 vCPUs (AMD EPYC).", "PBEsol relaxation and displacements, in VASP, in the small cell (97 atoms): 225 s on 16 vCPUs (AMD EPYC).", "RPBE relaxation and displacements, in VASP, in the small cell (97 atoms): 292 s on 16 vCPUs (AMD EPYC).", "r²SCAN single point at another spin, in VASP, in the small cell (97 atoms): 90 s on 16 vCPUs (Intel Xeon)."]}